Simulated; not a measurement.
{"film": "amorphous In–Ga–Zn oxide (In:Ga:Zn = 1:4:1)", "defect": "one H in an oxygen vacancy", "series": "Single H atoms in oxygen vacancies in amorphous In–Ga–Zn oxide (In:Ga:Zn = 1:4:1), from site to site", "method": "Plane-wave PAW DFT in our DFT code, at the one k-point (¼, ¼, ¼) and at the film's own fixed lattice. r²SCAN found the structures, with the middle of a smooth cutoff at 330 eV in the searches and then at 540 eV. HSE06, DD-PBE0 and HISS are single points at those structures, at 510 eV. DD-PBE0 has 1/ε∞ = 0.294 of exact exchange, by the film's calculated ε∞, and HISS is a double range-separated hybrid. An even number of electrons was relaxed without spin, and then tested for a lower magnetic state in r²SCAN, but in the hybrids only at saddles with a narrow gap. \"HSE06, relaxed\" is no single point, but has each structure converged again in HSE06. At each charge DFT relaxed starting structures about the site, and for a full shell that stayed there a learned potential proposed more. The lowest form at the site was taken, which needn't be the lowest in the cell. Where hops were searched, it then settled, step by step, into any lower minimum that it reaches with its electrons kept, either over less than 0.2 eV or, if that minimum is no hop away, by a way no higher than its lowest hop. Values are for the settled form unless they say otherwise. Only forms with the H on metal were searched, and a hydroxyl beside trapped electrons may lie lower. Further electrons count as the defect's if a metal within 4.2 Å of the H has a good share of them, so their trap may be a new bond beside it. Some starts at −1 moved metals or an O by 1 to 3 Å to make room for one, and how fast such a form arises is unknown. The learned potential followed up only the first round of those starts, and only where that gave a new or lower form. A hop moves an O or H by over 1.5 Å to another site, or changes what an H is bonded to. It keeps any trapped electrons at every minimum and saddle on its way, and in r²SCAN has a barrier back of at least 0.15 eV. Its barrier is r²SCAN's highest saddle over the start, with no zero-point energy or correction for images. Where it has several, those within 0.1 eV of that one were tested too, and some lower ones, as where its prefactor is large. Its rate adds the waiting time over any of them that lengthens the wait by a quarter or more in some method. An untested one may still be the slowest. A rate is along that one way, and counts no time in any minimum but the start. A hop's end may fall further. A single hop may be undone, so these aren't the activation energies of diffusion. Climbing-image nudged elastic bands (NEBs) ran towards the likeliest neighbouring minima. A saddle was sought at each hump, and any that converged was relaxed down both sides, until saddles, or NEBs with no hump, joined the two ends, or a few rounds had run. The lowest hops found are given, with each sort of end in turn. Rates are from harmonic transition-state theory with quantum modes and no thermal expansion, times Skodje and Truhlar's tunnelling factor for a parabolic barrier. A prefactor is one saddle's rate divided by exp(−barrier/kT), so it includes the zero-point energy, which the barrier leaves out. Every method's rate has r²SCAN's prefactor, in which any other mode within 15 cm⁻¹ of zero counts as 15. The modes are the whole cell's, at the lower cutoff. Structures and charges are r²SCAN's. In, Ga and Zn count as bonded to O within 2.65, 2.35 and 2.5 Å, and to H within 2.45, 2.2 and 2.25. A bond to O is broken or made if it passes that by 0.15 Å on both sides. Coordinates are in Å from the O, the vacant site, the H or the middle of two H.", "film's_making": "The film is modelled by 8 cubic, periodic and stoichiometric cells of 174 atoms, with no surface and no hydrogen of their own. A learned potential cooled each from a melt, at 10 K/ps from 1,900 to 700 K, at no pressure. r²SCAN relaxed the cells to zero pressure, though a cube keeps a shear stress of about 1 GPa, and aged them: it put a vacancy (neutral, and +2) or a proton at each O, or a hydride beside each metal atom, relaxed, undid that and relaxed again, and kept any form that was over 0.04 eV lower with no O–O or metal–metal bond. A wider search can still find lower ones. A sputtered or ALD film isn't made so, and its structure may differ.", "known_errors": "At 34 sites r²SCAN's search was repeated with twice the effort and another seed. Of their 50 lowest barriers, 37 stayed within 0.05 eV. The rest moved by a median of 24%, and three several-fold, mostly as the defect began in another form. At the full cutoff and with opposite finite differences, 12 hops' r²SCAN prefactors moved by 0.08 of a decade (root mean square; 20%), but the harmonic approximation itself wasn't tested. Converged again in cells eight times as large, in r²SCAN at the lower cutoff, 61 barriers moved by 0.10 eV (root mean square; 12% of their mean), and most where the defect rearranges the film widely. Nine more had saddles whose filled level lay over r²SCAN's conduction edge or within 0.3 eV of it, and at least four of those ionised. Even with their electrons kept at the defect, the nine fell by 25% on average (17% in HSE06 at those structures), and two by over 75%. At the same structures, 31 r²SCAN barriers differed in VASP by 0.05 eV (root mean square; 6%). Against the RPA at the same structures, 36 barriers of defects with H were on average 12% lower in r²SCAN, and 7 to 8% in HSE06 and DD-PBE0, while HISS's scattered by 12%. For 24 of bare vacancies, the root mean square difference was 5% in HSE06 and DD-PBE0, 10% in r²SCAN and 14% in HISS.", "lab_check": "We found no measured barrier or rate that is known to be this defect's, so these values are unchecked. Models of films' anneals and transistors' drift that were built on like calculations have missed their tests against measurements.", "cell": {"atoms": "In12 Ga48 Zn12 O102", "side_Å": 12.91, "film's_density_g/cm³": 5.53}, "site": "cell 1, site 95 (Ga3), an O that was chosen at random, apart from its cell's others", "charges": [{"charge": "+1", "start": {"vacant_O_site_in_the_perfect_film": {"its_metals_(and_how_many_O_each_has)": "Ga at 1.81 Å (4 O), Ga at 1.93 Å (6 O), Ga at 1.94 Å (5 O)", "Bader_charge_e": -1.32, "electron's_potential_energy_over_the_mean_at_O_eV": 0.1}, "hydrogen_is": "H on metal", "hydrogen": [{"nearest_O_Å": 2.461, "its_metals": "Ga at 1.59 Å (3 O), Ga at 1.99 Å (5 O)", "Bader_charge_e": -0.47}]}, "search": "51 relaxations at neighbouring places, 39 NEBs and 42 saddles", "hops": [{"hop": "from H on metal to a hydroxyl", "saddles_on_the_way": 2, "H_moves_Å": [2.33], "film's_change": {"furthest_move": "Zn by 1.56 Å", "move_over_0.5_Å": "1 Zn", "bonds_broken": "3 Zn–O", "bonds_made": "2 Zn–O"}, "saddle": {"its_unstable_mode_moves_most": "H", "hydrogen": [{"nearest_O_Å": 1.318, "next_O_Å": 2.59, "between_those_O_Å": 3.5, "nearest_O's_metals": "Ga at 1.84 Å (4 O), Ga at 1.87 Å (5 O)", "its_metals": "Ga at 1.81 Å (3 O), Ga at 2.07 Å (5 O)", "Bader_charge_e": 0.07}], "atoms_within_3.5_Å_of_the_moving_H_xyz": "H 0.00 0.00 0.00; O 0.21 -1.06 -0.76; Ga -0.60 1.53 0.75; Ga 1.62 0.06 -1.29; Ga -0.13 -2.43 0.42; O -2.34 1.00 0.46; Ga 1.94 0.05 1.89; O 2.69 -0.43 0.31; O 0.46 0.73 -2.71; O -1.48 -1.94 1.53; Ga -1.28 0.09 -2.94; O -0.49 1.85 2.66; O 2.14 2.00 1.64; O 2.46 1.84 -1.39; O -2.20 -1.34 -2.18; O 0.80 -0.66 3.23; O 1.40 -2.86 1.36; O -0.55 3.42 0.47", "imaginary_wavenumber_cm⁻¹": 1216}, "end": {"hydrogen_is": "a hydroxyl", "hydrogen": [{"nearest_O_Å": 0.988, "next_O_Å": 1.75, "between_those_O_Å": 2.57, "nearest_O's_metals": "Ga at 1.90 Å (4 O), Ga at 2.02 Å (5 O), Zn at 2.38 Å (5 O)", "Bader_charge_e": 0.61}], "trapped_electrons": {"of_the_highest_filled_level": "Ga with 3 O has 27% (and gains 0.82 e), Ga with 5 O has 13% (and gains 0.32 e)", "closest_of_those_metals": "Ga–Ga at 2.74 Å, against 3.41 in the perfect film"}}, "end_over_the_start_eV": {"r²SCAN": 0.45, "HSE06": 0.37, "DD-PBE0": 0.41, "HISS": 0.54, "HSE06, relaxed": 0.39}, "barrier_eV": {"r²SCAN": 1.29, "HSE06": 1.28, "DD-PBE0": 1.31, "HISS": 1.43, "HSE06, relaxed": 1.3}, "barrier's_range_across_methods": {"eV": 0.15, "percent_of_their_mean": 11}, "zero-point_change_eV": -0.04, "rates": {"100 °C": {"prefactor_THz": 18.0, "log10_of_the_rate_per_second": {"r²SCAN": -4.2, "HSE06": -4.1, "DD-PBE0": -4.5, "HISS": -6.1, "HSE06, relaxed": -4.3}, "range_in_decades": 2.0, "H's_rate_over_D's": 3.7}, "250 °C": {"prefactor_THz": 6.8, "log10_of_the_rate_per_second": {"r²SCAN": 0.4, "HSE06": 0.5, "DD-PBE0": 0.2, "HISS": -1.0, "HSE06, relaxed": 0.3}, "range_in_decades": 1.4, "H's_rate_over_D's": 2.2}, "400 °C": {"prefactor_THz": 4.6, "log10_of_the_rate_per_second": {"r²SCAN": 3.0, "HSE06": 3.0, "DD-PBE0": 2.8, "HISS": 1.9, "HSE06, relaxed": 2.9}, "range_in_decades": 1.1, "H's_rate_over_D's": 1.8}}}, {"hop": "from H on metal to a hydroxyl", "saddles_on_the_way": 2, "H_moves_Å": [2.77], "film's_change": {"furthest_move": "Zn by 1.57 Å", "move_over_0.5_Å": "1 Zn and 3 Ga", "bonds_broken": "3 Ga–O and 3 Zn–O", "bonds_made": "2 Ga–O and 2 Zn–O"}, "saddle": {"its_unstable_mode_moves_most": "H", "hydrogen": [{"nearest_O_Å": 1.354, "next_O_Å": 2.37, "between_those_O_Å": 2.84, "nearest_O's_metals": "Ga at 1.85 Å (4 O), Ga at 1.86 Å (4 O)", "its_metals": "Ga at 1.76 Å (3 O)", "Bader_charge_e": 0.02}], "atoms_within_3.5_Å_of_the_moving_H_xyz": "H 0.00 0.00 0.00; O 0.93 0.72 0.67; Ga -1.75 0.15 -0.11; O 1.41 -1.87 -0.37; Ga 0.26 -1.34 -1.94; Ga 1.54 1.62 -0.83; O -1.65 0.43 1.80; Ga 0.01 1.14 2.22; Ga 0.57 -2.21 1.20; O 1.25 0.46 -2.21; O -1.75 2.04 -0.38; O 0.52 3.19 -0.92; O -0.63 -2.11 2.59", "imaginary_wavenumber_cm⁻¹": 1240}, "end": {"hydrogen_is": "a hydroxyl", "hydrogen": [{"nearest_O_Å": 0.982, "next_O_Å": 1.92, "between_those_O_Å": 2.8, "nearest_O's_metals": "Ga at 1.90 Å (4 O), Ga at 1.92 Å (4 O)", "Bader_charge_e": 0.63}], "trapped_electrons": {"of_the_highest_filled_level": "Ga with 3 O has 20% (and gains 0.66 e), Ga with 4 O has 17% (and gains 0.59 e)", "closest_of_those_metals": "Ga–Ga at 2.46 Å, against 3.41 in the perfect film"}}, "end_over_the_start_eV": {"r²SCAN": 0.45, "HSE06": 0.43, "DD-PBE0": 0.47, "HISS": 0.6, "HSE06, relaxed": 0.44}, "barrier_eV": {"r²SCAN": 1.5, "HSE06": 1.57, "DD-PBE0": 1.64, "HISS": 1.88, "HSE06, relaxed": 1.58}, "barrier's_range_across_methods": {"eV": 0.38, "percent_of_their_mean": 23}, "zero-point_change_eV": -0.06, "rates": {"100 °C": {"prefactor_THz": 16.0, "log10_of_the_rate_per_second": {"r²SCAN": -7.1, "HSE06": -8.0, "DD-PBE0": -8.9, "HISS": -12.2, "HSE06, relaxed": -8.2}, "range_in_decades": 5.1, "H's_rate_over_D's": 3.5}, "250 °C": {"prefactor_THz": 5.2, "log10_of_the_rate_per_second": {"r²SCAN": -1.8, "HSE06": -2.4, "DD-PBE0": -3.1, "HISS": -5.4, "HSE06, relaxed": -2.5}, "range_in_decades": 3.6, "H's_rate_over_D's": 2.1}, "400 °C": {"prefactor_THz": 3.4, "log10_of_the_rate_per_second": {"r²SCAN": 1.3, "HSE06": 0.8, "DD-PBE0": 0.3, "HISS": -1.6, "HSE06, relaxed": 0.7}, "range_in_decades": 2.8, "H's_rate_over_D's": 1.8}}}, {"hop": "H moves among the metals", "saddles_on_the_way": 2, "H_moves_Å": [3.84], "film's_change": {"furthest_move": "O by 2.38 Å", "move_over_0.5_Å": "3 O and 2 Zn", "bonds_broken": "1 Ga–O and 3 Zn–O", "bonds_made": "2 Ga–O and 3 Zn–O"}, "saddle": {"its_unstable_mode_moves_most": "H", "hydrogen": [{"nearest_O_Å": 2.321, "its_metals": "Ga at 1.65 Å (3 O), In at 2.10 Å (5 O)", "Bader_charge_e": -0.39}], "atoms_within_3.5_Å_of_the_moving_H_xyz": "H 0.00 0.00 0.00; Ga -0.11 1.35 -0.95; In -0.41 -1.42 1.49; O 0.18 2.17 0.81; O 1.82 -0.74 1.30; O -0.68 -2.27 -0.43; O -1.75 0.86 -1.55; O 1.00 -0.61 -2.27; Ga 0.70 -2.30 -1.59; Ga 2.89 0.01 -0.04; Zn -2.75 0.99 0.12; O -2.28 1.40 1.96; O 2.75 1.92 -0.36; O 0.19 3.04 -1.67; Ga 1.88 2.73 1.10", "imaginary_wavenumber_cm⁻¹": 264}, "end": {"hydrogen_is": "H on metal", "hydrogen": [{"nearest_O_Å": 2.386, "its_metals": "Zn at 1.73 Å (4 O), In at 1.76 Å (5 O)", "Bader_charge_e": -0.41}]}, "end_over_the_start_eV": {"r²SCAN": 0.85, "HSE06": 0.85, "DD-PBE0": 0.84, "HISS": 0.9, "HSE06, relaxed": 0.85}, "barrier_eV": {"r²SCAN": 2.06, "HSE06": 2.13, "DD-PBE0": 2.16, "HISS": 2.33, "HSE06, relaxed": 2.14}, "barrier's_range_across_methods": {"eV": 0.27, "percent_of_their_mean": 12}, "zero-point_change_eV": -0.05, "rates": {"100 °C": {"prefactor_THz": 16.0, "log10_of_the_rate_per_second": {"r²SCAN": -14.6, "HSE06": -15.5, "DD-PBE0": -16.0, "HISS": -18.2, "HSE06, relaxed": -15.7}, "range_in_decades": 3.6, "H's_rate_over_D's": 1.4}, "250 °C": {"prefactor_THz": 12.0, "log10_of_the_rate_per_second": {"r²SCAN": -6.8, "HSE06": -7.4, "DD-PBE0": -7.7, "HISS": -9.3, "HSE06, relaxed": -7.5}, "range_in_decades": 2.6, "H's_rate_over_D's": 1.3}, "400 °C": {"prefactor_THz": 11.0, "log10_of_the_rate_per_second": {"r²SCAN": -2.4, "HSE06": -2.9, "DD-PBE0": -3.2, "HISS": -4.4, "HSE06, relaxed": -3.0}, "range_in_decades": 2.0, "H's_rate_over_D's": 1.2}}}]}], "note_on_the_runs": "A run of rough relaxations has up to four, with the time of all and the steps of the longest.", "run_times": ["rough r²SCAN relaxations of a search, in our DFT code, 18 runs (174 atoms): 462 to 977 s each on 4 vCPUs (AMD EPYC, Intel Xeon).", "rough r²SCAN bands, with their saddles and descents, in our DFT code, 39 runs (174 atoms): 237 to 10,076 s each on 4 vCPUs (AMD EPYC, Intel Xeon).", "r²SCAN saddle search and single point, in our DFT code, 3 runs (174 atoms): 215 to 315 s each on 8 vCPUs (AMD EPYC).", "single points in HSE06, DD-PBE0, HISS, with the search for lower states, in our DFT code, 6 runs (174 atoms): 40 to 52 s each on one H100.", "HSE06 saddle search and single point, in our DFT code, 3 runs (174 atoms): 31 to 62 s each on one H100.", "r²SCAN relaxation and single point, in our DFT code, 3 runs (174 atoms): 242 to 518 s each on 8 vCPUs (AMD EPYC, Intel Xeon).", "HSE06 relaxation and single point, in our DFT code, 3 runs (174 atoms): 24 to 28 s each on one H100.", "the whole cell's rough r²SCAN force constants, by finite differences, in our DFT code, 4 runs (174 atoms): 204 to 222 s each on one H100."]}